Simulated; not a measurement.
{"formula": "RbLi4NbO5", "space_group": "P-1", "property": "orbital make-up of the electronic states", "method": {"name": "r²SCAN, with Löwdin's projections of the states", "program": "our DFT code", "known_error": "In our tests on 61 crystals, our DFT code and VASP agreed within 0.05 eV on a centre and 1 point on a share nine times in ten, but another choice of orbitals often changes a share by 10 to 60% of itself, and typically moves a centre by 0.1 eV, or by 0.3 for an early metal's d and 0.7 for a metal's p."}, "notes": ["Our DFT code projects the states on free atoms' orbitals, made orthogonal by Löwdin's method, and our own script averages over energy, so counts and shares are approximate.", "A shell's centre is the mean energy of the middle 80% of its filled states, over all its element's atoms, and its marks are the means around their 10% and 90% points. Its count includes its share of the bonds, so a formally empty shell has one too.", "What a shell has below the lowest energy that is counted, as in the 2s bands of N, O and F, is left out, so its count can be short.", "Energies are from the valence-band top, and states are counted down to −12 eV, or −17 for Rb 4p. A shell may have gaps between its marks, so its centre is a mean and needn't be a level. Weight in a distant band can pull a mark far out, and the centre too.", "The shares of the highest filled and the lowest empty state are means over any states that are degenerate with them. Those within 0.3 eV can differ, since a flatter band nearby can outweigh that state.", "The rest of the states lies in shells that aren't named, such as most elements' outer s, or in no orbital, as between the atoms. Most metals' empty p shells aren't projected on, so their neighbours' counts and shares take in part of that weight.", "These states are calculated without spin–orbit coupling, which would split Rb 4p.", "The remaining notes are on the crystal's structure and ground state.", "In a wide-gap oxide of Ti, V, Nb, Ta, Mo or W, the gap in r²SCAN is typically 0 to 15% below the measured edge of absorption, by our tests."], "values": {"filled_shells": {"Rb 4p": {"electrons_per_atom": 5.9, "centre_eV": -9.58, "lower_mark_eV": -10.3, "upper_mark_eV": -9.2}, "Nb 4d": {"electrons_per_atom": 2.6, "centre_eV": -3.2, "lower_mark_eV": -3.8, "upper_mark_eV": -2.3}, "O 2p": {"electrons_per_atom": 5.2, "centre_eV": -1.75, "lower_mark_eV": -3.5, "upper_mark_eV": -0.5}}, "shares_within_0.3_eV_of_the_valence_band_top_percent": {"O 2p": 98, "the rest": 2}, "shares_within_0.3_eV_of_the_conduction_band_bottom_percent": {"Nb 4d": 67, "O 2p": 22, "the rest": 12}, "shares_of_the_highest_filled_state_percent": {"O 2p": 98, "the rest": 2}, "shares_of_the_lowest_empty_state_percent": {"Nb 4d": 66, "O 2p": 19, "the rest": 15}}, "structure": {"cell": {"a": 5.822, "b": 5.905, "c": 8.354, "alpha": 80.35, "beta": 79.28, "gamma": 60.44}, "sites": [["Rb", "2i", 0.1473, 0.25, 0.4033], ["Li", "2i", 0.2053, 0.3879, 0.92], ["Li", "2i", 0.3042, 0.6041, 0.0964], ["Li", "2i", 0.3434, 0.9929, 0.1187], ["Li", "2i", 0.4542, 0.6579, 0.38], ["Nb", "2i", 0.2017, 0.9445, 0.8009], ["O", "2i", 0.0174, 0.7638, 0.9615], ["O", "2i", 0.1432, 0.8227, 0.2727], ["O", "2i", 0.3332, 0.1916, 0.732], ["O", "2i", 0.3564, 0.7247, 0.6316], ["O", "2i", 0.5002, 0.2417, 0.0537]], "relaxed_in": "r²SCAN", "starting_structure": "a guess, made by putting other elements into another crystal's structure, and relaxing or resizing it with learned potentials"}, "ground_state": {"method": "r²SCAN", "program": "our DFT code", "energy_above_hull_meV_per_atom": 0, "magnetic_order": "none"}, "notes_on_the_results": {"notes": ["The highest energy at which Rb 4p holds most of the states is −9.14 eV, and the next band begins 5.15 eV above that."]}, "run_times": {"this_property": ["Our DFT code, r²SCAN single point with density of states (22 atoms, 75 k-points, 847-point k-mesh for the density of states): 1.7 min on 16 vCPUs (Intel Xeon)."]}}